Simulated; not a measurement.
{"formula": "Ba3BiPd2O9", "space_group": "C2/c", "property": "plasma frequency and Fermi velocity", "method": {"name": "r²SCAN", "program": "The DFT code and BoltzTraP2 26.3.1", "known_error": "In our tests on 28 metals, its plasma frequencies missed the measured ones by 13% in the median and were mostly too high, most of all in the magnets Fe and FeSn, at 1.7 and 2.6 times the measured."}, "notes": ["BoltzTraP2 interpolated the bands from 394 irreducible k-points. The sums over the Fermi surface are at 300 K, without spin–orbit coupling. The plasma frequency is Drude's, unscreened. All electrons are taken to have one mean free path λ, which isn't calculated. Correlations that make electrons heavier are left out."], "values": {"plasma_frequency_eV": 1.31, "rms_fermi_velocity_1e5_m_per_s": 1.82, "resistivity_times_mean_free_path_1e-16_ohm_m2": 54.7, "lowest_plasma_frequency_eV": 1.12, "highest_plasma_frequency_eV": 1.44, "resistivity_times_mean_free_path_along_best_axis_1e-16_ohm_m2": 47.9, "resistivity_times_mean_free_path_along_worst_axis_1e-16_ohm_m2": 66.2}, "structure": {"cell": {"a": 5.876, "b": 10.144, "c": 14.818, "beta": 91.65}, "sites": [["Ba", "4e", 0, 0.0045, 0.25], ["Ba", "8f", 0.0108, 0.3342, 0.5961], ["Bi", "4a", 0, 0, 0], ["Pd", "8f", 0.0139, 0.3342, 0.1597], ["O", "4e", 0, 0.4869, 0.25], ["O", "8f", 0.0386, 0.1636, 0.0906], ["O", "8f", 0.2075, 0.4093, 0.4344], ["O", "8f", 0.216, 0.0893, 0.9031], ["O", "8f", 0.2256, 0.2616, 0.2589]], "relaxed_in": "r²SCAN", "starting_structure": "a guess, made by putting other elements into another crystal's structure, and relaxing or resizing it with learned potentials"}, "ground_state": {"method": "r²SCAN", "program": "dft", "energy_above_hull_meV_per_atom": 27, "magnetic_order": "none"}, "notes_on_the_results": {"notes": ["The plasma frequency is 1.44 eV along b, 1.34 at 14° from a and 1.12 at 14° from the normal to the ab plane, with a root mean square of 1.31. On their own k-mesh, these sums have 0.29 states per eV and atom at the Fermi level.", "The resistivity times λ is 47.9 × 10⁻¹⁶ Ω m² along b, 53.0 at 12° from a and 66.2 at 12° from the normal to the ab plane, with a harmonic mean of 54.7."]}, "run_times": {"this_property": ["r²SCAN single point with band energies, 5 runs (30 atoms, 96 k-points): from 26 s (bands at 57 k-points) to 94 s (bands at 394 k-points) on 16 vCPUs (AMD EPYC), summing to 5.5 min.", "BoltzTraP2, band interpolation and Boltzmann transport, 3 runs (30 atoms, 2 bands): from 2 s (57 irreducible k-points) to 2 s (394 irreducible k-points) on 4 vCPUs (AMD EPYC), summing to 6 s.", "Together these used 89 vCPU-minutes."]}}